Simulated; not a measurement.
{"material": "Fd-3m La₂Zr₂O₇(110) on Pm-3m SrTiO₃(110)", "family": "junctions of semiconductors and insulators", "design": {"substrate": "SrTiO3", "film": "La2Zr2O7", "fit": 1}, "method": "One abrupt interface between two stoichiometric slabs in vacuum, at 0 K, with the film strained to the substrate. Indices are on the axes of each space group's standard setting. Each crystal was relaxed beforehand in r²SCAN+rVV10 in VASP. The learned potential PET-MAD ranked its faces and endings, and with D3 chose the arrangement, and but for magnetic metals and some other magnets set the film's thinning and inner displacements and each slab's far face, which DFT holds as they are. r²SCAN+rVV10 in our DFT code (PAW, 480 eV, dipole correction) relaxed up to 6 Å on each side of the interface, and the same atoms of each slab alone, for up to three pairs of endings. The values are those of the pair with the highest work of separation less the cost of its two cuts, which is the potential's less what the bare slabs gain in DFT. Band edges are those of the unstrained bulk crystals in HSE06, plus any spin–orbit shift from r²SCAN in VASP, lined up by the atoms' potentials in each slab's middle, and followed to the interface along any field there.", "check_against_measurements": {"summary": "The valence offsets were compared with published measurements on 103 pairs, whatever face was measured, and the conduction offsets on 40, many of them derived from measured gaps. They were 0.91 and 0.93 eV off (root mean square). Half of the valence offsets were within 0.38 eV, but 19 missed by over 1 eV, and the worst by 3.9 eV. Sorted afterwards, those with a face that is said to be made neutral by a partly filled plane, or with a warning of a field, did no better than predicting no change, and those with a gap of over 6 eV were about 1.2 eV off. The work and the dipole are unchecked. About a fifth of the library was added after this comparison: most of its magnets, ordered alloys and semimetals, every crystal of over 24 atoms, and those with Pr, Nd or a noble gas.", "properties": {"valence offset": {"bar": "missed, with a mean error in a change of 0.92 eV, against a bar of 0.35 and 1.76 for predicting no change", "least_change_taken_as_resolved": "0.95 eV"}, "conduction offset": {"bar": "missed, with a mean error in a change of 0.70 eV, against a bar of 0.35 and 1.42 for predicting no change", "least_change_taken_as_resolved": "0.95 eV"}}}, "known_limit": "Our DFT code often warns that a k-mesh, which is shifted off Γ, lacks the crystal's symmetry. For 107 bulk crystals with that warning, the HSE06 gaps were within 0.1 eV of VASP's. Its effect on the slabs is untested.", "warnings": ["Nothing tests how far the two crystals would react in time, or whether this interface could be grown. Other faces, endings or oxygen contents can give very different values."], "caution": "Some of these results are doubtful; see the notes after them.", "substrate": {"formula": "SrTiO3", "space_group": "Pm-3m", "lattice_lengths_A": [3.902, 3.902, 3.902], "face": "(110)", "cells_in_the_ending": 1, "outer_planes_before_relaxing": "O, SrTiO at 1.4 Å, O₂ at 2.8 Å (the cut goes through a plane of O₂, and leaves it partly filled, with O)", "on_the_relaxed_bare_face": "each element's outermost atom lies at a depth of 0.0 Å for O, 1.0 Å for Ti and 1.0 Å for Sr", "hse06_gap_eV": 3.34, "r2scan_rvv10_gap_without_spin_orbit_coupling_eV": 2.27, "spin_orbit_coupling_included": true, "bare_ionisation_energy_eV": 7.16, "bare_electron_affinity_eV": 3.82}, "film": {"formula": "La2Zr2O7", "space_group": "Fd-3m", "lattice_lengths_A": [10.784, 10.784, 10.784], "face": "(110)", "cells_in_the_ending": 1, "outer_planes_before_relaxing": "O₂, LaZr at 0.3 Å, O₂ at 0.7 Å, La₂Zr₂O₆ at 2.2 Å (the cut goes through a plane of O₄, and leaves it partly filled, with O₂)", "on_the_relaxed_bare_face": "each element's outermost atom lies at a depth of 0.0 Å for O, 0.2 Å for La and 0.3 Å for Zr", "note": "The lattice lengths are the unstrained crystal's, and the bare levels the strained film's.", "hse06_gap_eV": 5.55, "r2scan_rvv10_gap_without_spin_orbit_coupling_eV": 4.49, "spin_orbit_coupling_included": true, "bare_ionisation_energy_eV": 6.64, "bare_electron_affinity_eV": 1.1}, "fit": "1 cell of La₂Zr₂O₇(110) on 4 of SrTiO₃(110), with [1-10] along [001], in 86.1 Å² and 250 atoms; the film is strained by +2.3% and +2.3% in the plane and −1.4% along its normal", "values": {"valence_offset_eV": -0.1, "conduction_offset_eV": 2.12, "work_of_separation_J_per_m2": 1.0, "shortest_distance_across_A": 1.97, "interface_dipole_eV": -0.61, "alignment": "between types I and II, as the two valence edges are nearly level"}, "standard_errors": {}, "definitions": {"valence_offset_eV": "The film's valence edge less the substrate's.", "conduction_offset_eV": "The film's conduction edge less the substrate's.", "work_of_separation_J_per_m2": "The energy to part the interface into two relaxed slabs, with the film still strained.", "shortest_distance_across_A": "The shortest distance between an atom of the substrate and one of the film.", "interface_dipole_eV": "How far joining raises the film's levels against the substrate's, from where a common vacuum level puts them."}, "search": ["the learned potential PET-MAD, with D3's dispersion, relaxed 32 placings, and has a work of separation of 1.09 J/m² for this one", "SrTiO₃ ends, before relaxing and in one cell of its face, in O, SrTiO at 1.4 Å, O₂ at 2.8 Å (the cut goes through a plane of O₂, and leaves it partly filled, with O)", "La₂Zr₂O₇ ends, before relaxing and in one cell of its face, in O₂, LaZr at 0.3 Å, O₂ at 0.7 Å, La₂Zr₂O₆ at 2.2 Å (the cut goes through a plane of O₄, and leaves it partly filled, with O₂)"], "other_endings": [], "bonding": "shortest distance across 1.97 Å (O–Ti, the film's atom first); contacts within 1.17 times their covalent radii and 0.7 Å of both atoms' shortest: O–Ti 2.3 per nm² at 1.97–2.05 Å, Zr–O 2.3 per nm² at 2.38–2.76 Å, La–O 5.8 per nm² at 2.46–2.78 Å, O–Sr 2.3 per nm² at 2.70–2.73 Å", "structure": {"cell_A": [[7.804, 0.0, 0.0], [0.0, 11.036, 0.0], [0.0, 0.0, 51.84]], "symbols": "O Sr Ti O O O Sr Ti O O O Sr Ti O O O Sr Ti O O O Sr Ti O O O Sr Ti O O O Sr Ti O O O Sr Ti O O O Sr Ti O O O Sr Ti O O O Sr Ti O O O Sr Ti O O O Sr Ti O O O Sr Ti O O O Sr Ti O O O Sr Ti O O O Sr Ti O O O Sr Ti O O O Sr Ti O O O Sr Ti O O O Sr Ti O O O Sr Ti O O O Sr Ti O O O Sr Ti O O O Sr Ti O O O Sr Ti O O O Sr Ti O O O Sr Ti O O O O La Zr O O La La Zr Zr O O O O O O O O O O La La Zr Zr O O O O La La Zr Zr O O O O O O O O O O La La Zr Zr O O O O La La Zr Zr O O O O O O O O O O La La Zr Zr O O O O La La Zr Zr O O O O O O O O O O La La Zr Zr O O O O La La Zr Zr O O O O O O O O La Zr O O", "substrate_atoms": 140, "positions_from_the_learned_potential_A": [[1.95, 4.44, 6.56], [0.0, 0.07, 7.65], [1.95, 3.03, 7.59], [0.0, 2.6, 7.47], [1.95, 1.2, 8.88], [1.95, 3.96, 9.14], [0.0, 2.79, 10.42], [1.95, 0.07, 10.37], [0.0, 11.02, 10.38], [1.95, 4.14, 11.76], [1.95, 1.38, 11.76], [0.0, 0.0, 13.14], [1.95, 2.76, 13.14], [0.0, 2.76, 13.14], [1.95, 1.38, 14.52], [1.95, 4.14, 14.52], [0.0, 2.76, 15.9], [1.95, 0.0, 15.9], [0.0, 0.0, 15.9], [1.95, 4.14, 17.28], [1.95, 1.38, 17.28], [0.0, 0.0, 18.66], [1.95, 2.76, 18.66], [0.0, 2.76, 18.66], [1.99, 1.42, 20.12], [1.89, 4.15, 20.02], [0.01, 2.76, 21.37], [1.95, 11.02, 21.46], [0.01, 0.06, 21.41], [1.96, 3.96, 22.74], [2.02, 1.17, 22.99], [7.75, 0.05, 23.95], [1.95, 2.93, 24.2], [0.01, 2.54, 24.24], [1.93, 4.24, 25.45], [1.95, 9.96, 6.56], [0.0, 5.59, 7.65], [1.95, 8.55, 7.59], [0.0, 8.12, 7.47], [1.95, 6.72, 8.88], [1.95, 9.48, 9.14], [0.0, 8.31, 10.42], [1.95, 5.58, 10.37], [0.0, 5.5, 10.38], [1.95, 9.66, 11.76], [1.95, 6.9, 11.76], [0.0, 5.52, 13.14], [1.95, 8.28, 13.14], [0.0, 8.28, 13.14], [1.95, 6.9, 14.52], [1.95, 9.66, 14.52], [0.0, 8.28, 15.9], [1.95, 5.52, 15.9], [0.0, 5.52, 15.9], [1.95, 9.66, 17.28], [1.95, 6.9, 17.28], [0.0, 5.52, 18.66], [1.95, 8.28, 18.66], [0.0, 8.28, 18.66], [1.95, 6.91, 20.1], [1.93, 9.69, 19.96], [0.02, 8.29, 21.34], [1.97, 5.55, 21.42], [7.8, 5.52, 21.54], [1.93, 9.44, 22.58], [2.1, 6.7, 22.91], [7.78, 5.46, 24.16], [1.97, 8.31, 24.18], [7.79, 7.91, 24.12], [1.5, 9.76, 25.13], [5.86, 4.44, 6.56], [3.9, 0.07, 7.65], [5.85, 3.03, 7.59], [3.9, 2.6, 7.47], [5.85, 1.2, 8.88], [5.85, 3.96, 9.14], [3.9, 2.79, 10.42], [5.85, 0.07, 10.37], [3.9, 11.02, 10.38], [5.85, 4.14, 11.76], [5.85, 1.38, 11.76], [3.9, 0.0, 13.14], [5.85, 2.76, 13.14], [3.9, 2.76, 13.14], [5.85, 1.38, 14.52], [5.85, 4.14, 14.52], [3.9, 2.76, 15.9], [5.85, 0.0, 15.9], [3.9, 0.0, 15.9], [5.85, 4.14, 17.28], [5.85, 1.38, 17.28], [3.9, 0.0, 18.66], [5.85, 2.76, 18.66], [3.9, 2.76, 18.66], [5.83, 1.41, 20.11], [5.91, 4.14, 20.04], [3.89, 2.73, 21.41], [5.81, 0.02, 21.43], [3.91, 10.95, 21.4], [5.83, 4.0, 22.78], [5.75, 1.18, 22.98], [3.85, 11.0, 24.33], [5.83, 2.92, 24.21], [3.89, 2.58, 24.39], [5.95, 4.16, 25.51], [5.86, 9.96, 6.56], [3.9, 5.59, 7.65], [5.85, 8.55, 7.59], [3.9, 8.12, 7.47], [5.85, 6.72, 8.88], [5.85, 9.48, 9.14], [3.9, 8.31, 10.42], [5.85, 5.58, 10.37], [3.9, 5.5, 10.38], [5.85, 9.66, 11.76], [5.85, 6.9, 11.76], [3.9, 5.52, 13.14], [5.85, 8.28, 13.14], [3.9, 8.28, 13.14], [5.85, 6.9, 14.52], [5.85, 9.66, 14.52], [3.9, 8.28, 15.9], [5.85, 5.52, 15.9], [3.9, 5.52, 15.9], [5.85, 9.66, 17.28], [5.85, 6.9, 17.28], [3.9, 5.52, 18.66], [5.85, 8.28, 18.66], [3.9, 8.28, 18.66], [5.86, 6.89, 20.08], [5.87, 9.68, 19.98], [3.9, 8.29, 21.39], [5.82, 5.54, 21.39], [3.9, 5.38, 21.34], [5.96, 9.46, 22.6], [5.66, 6.74, 22.87], [3.92, 5.55, 24.33], [5.9, 8.31, 24.07], [3.92, 8.46, 24.25], [6.05, 9.75, 25.26], [2.47, 6.93, 45.26], [5.9, 6.92, 45.28], [0.31, 8.37, 45.03], [4.2, 8.04, 44.96], [5.72, 9.59, 44.73], [2.66, 9.59, 44.74], [6.16, 5.47, 43.3], [2.22, 5.47, 43.3], [6.06, 10.77, 43.12], [2.33, 10.76, 43.12], [0.29, 7.03, 43.26], [4.19, 4.27, 43.14], [4.19, 0.59, 43.11], [0.29, 10.09, 43.31], [4.2, 7.32, 43.15], [0.29, 3.94, 43.25], [5.82, 9.53, 41.6], [6.55, 1.34, 41.88], [1.84, 1.34, 41.89], [2.57, 9.53, 41.6], [4.19, 2.68, 41.55], [0.29, 8.11, 41.27], [4.19, 8.1, 41.25], [0.29, 2.8, 41.52], [2.57, 6.85, 41.02], [1.89, 4.06, 41.0], [6.5, 4.07, 41.0], [5.82, 6.86, 41.01], [2.24, 10.97, 39.48], [6.14, 10.97, 39.48], [2.24, 5.45, 39.48], [6.15, 5.45, 39.48], [4.2, 1.29, 39.48], [0.29, 9.61, 39.48], [0.29, 6.32, 39.48], [4.19, 4.58, 39.49], [0.29, 1.8, 39.48], [4.19, 9.1, 39.48], [1.9, 4.07, 37.93], [2.59, 6.83, 37.93], [5.8, 6.84, 37.93], [6.49, 4.07, 37.92], [0.29, 8.21, 37.6], [4.19, 2.69, 37.6], [0.29, 2.69, 37.6], [4.2, 8.21, 37.6], [6.49, 1.32, 37.28], [5.8, 9.58, 37.28], [2.59, 9.58, 37.28], [1.9, 1.32, 37.28], [6.14, 5.45, 35.72], [2.24, 5.45, 35.72], [6.15, 10.97, 35.72], [2.24, 10.97, 35.72], [0.29, 6.81, 35.72], [4.19, 4.1, 35.72], [4.19, 0.8, 35.72], [0.29, 10.1, 35.73], [4.2, 7.32, 35.72], [0.29, 3.58, 35.72], [5.8, 9.58, 34.17], [6.49, 1.32, 34.17], [1.9, 1.32, 34.17], [2.58, 9.58, 34.16], [4.19, 2.69, 33.85], [0.29, 8.21, 33.84], [4.19, 8.21, 33.84], [0.29, 2.69, 33.84], [2.59, 6.84, 33.52], [1.9, 4.06, 33.52], [6.49, 4.06, 33.52], [5.8, 6.84, 33.52], [2.24, 10.97, 31.97], [6.14, 10.97, 31.97], [2.24, 5.45, 31.97], [6.15, 5.45, 31.97], [4.2, 1.29, 31.97], [0.29, 9.61, 31.97], [0.29, 6.32, 31.96], [4.19, 4.58, 31.97], [0.29, 1.8, 31.97], [4.19, 9.1, 31.96], [1.86, 4.13, 30.39], [2.61, 7.01, 30.64], [5.79, 6.89, 30.43], [6.5, 4.09, 30.4], [0.3, 7.94, 30.19], [4.16, 2.76, 30.0], [0.29, 2.77, 30.01], [4.23, 8.13, 30.06], [6.56, 1.32, 29.77], [5.9, 9.7, 30.08], [2.55, 9.59, 29.71], [1.94, 1.41, 29.7], [6.19, 5.1, 27.92], [2.12, 5.21, 27.83], [6.05, 10.87, 28.49], [2.36, 10.96, 28.34], [0.25, 6.74, 28.18], [4.14, 4.18, 28.25], [4.28, 0.83, 28.43], [0.3, 10.58, 27.88], [3.75, 7.16, 28.19], [0.23, 3.69, 28.15], [5.74, 8.91, 27.78], [3.32, 10.05, 26.8], [7.8, 8.51, 26.6], [4.18, 8.25, 26.57], [2.28, 7.2, 25.79], [5.7, 7.04, 25.7]], "relaxed_positions_A": [[1.95, 4.44, 6.56], [0.0, 0.07, 7.65], [1.95, 3.03, 7.59], [0.0, 2.6, 7.47], [1.95, 1.2, 8.88], [1.95, 3.96, 9.14], [0.0, 2.79, 10.42], [1.95, 0.07, 10.37], [0.0, 11.02, 10.38], [1.95, 4.14, 11.76], [1.95, 1.38, 11.76], [0.0, 0.0, 13.14], [1.95, 2.76, 13.14], [0.0, 2.76, 13.14], [1.95, 1.38, 14.52], [1.95, 4.14, 14.52], [0.0, 2.76, 15.9], [1.95, 0.0, 15.9], [0.0, 0.0, 15.9], [1.95, 4.14, 17.28], [1.95, 1.38, 17.28], [0.0, 0.0, 18.66], [1.95, 2.76, 18.66], [0.0, 2.76, 18.66], [1.98, 1.42, 20.1], [1.88, 4.15, 20.02], [0.01, 2.76, 21.37], [1.96, 11.02, 21.46], [0.0, 0.06, 21.4], [1.96, 3.97, 22.74], [2.02, 1.18, 22.97], [7.75, 0.06, 23.94], [1.95, 2.94, 24.21], [0.01, 2.55, 24.23], [1.93, 4.24, 25.45], [1.95, 9.96, 6.56], [0.0, 5.59, 7.65], [1.95, 8.55, 7.59], [0.0, 8.12, 7.47], [1.95, 6.72, 8.88], [1.95, 9.48, 9.14], [0.0, 8.31, 10.42], [1.95, 5.58, 10.37], [0.0, 5.5, 10.38], [1.95, 9.66, 11.76], [1.95, 6.9, 11.76], [0.0, 5.52, 13.14], [1.95, 8.28, 13.14], [0.0, 8.28, 13.14], [1.95, 6.9, 14.52], [1.95, 9.66, 14.52], [0.0, 8.28, 15.9], [1.95, 5.52, 15.9], [0.0, 5.52, 15.9], [1.95, 9.66, 17.28], [1.95, 6.9, 17.28], [0.0, 5.52, 18.66], [1.95, 8.28, 18.66], [0.0, 8.28, 18.66], [1.95, 6.91, 20.1], [1.93, 9.69, 19.95], [0.03, 8.29, 21.34], [1.98, 5.55, 21.42], [7.79, 5.53, 21.53], [1.94, 9.45, 22.57], [2.1, 6.71, 22.9], [7.78, 5.46, 24.18], [1.97, 8.31, 24.19], [7.79, 7.92, 24.11], [1.51, 9.78, 25.11], [5.86, 4.44, 6.56], [3.9, 0.07, 7.65], [5.85, 3.03, 7.59], [3.9, 2.6, 7.47], [5.85, 1.2, 8.88], [5.85, 3.96, 9.14], [3.9, 2.79, 10.42], [5.85, 0.07, 10.37], [3.9, 11.02, 10.38], [5.85, 4.14, 11.76], [5.85, 1.38, 11.76], [3.9, 0.0, 13.14], [5.85, 2.76, 13.14], [3.9, 2.76, 13.14], [5.85, 1.38, 14.52], [5.85, 4.14, 14.52], [3.9, 2.76, 15.9], [5.85, 0.0, 15.9], [3.9, 0.0, 15.9], [5.85, 4.14, 17.28], [5.85, 1.38, 17.28], [3.9, 0.0, 18.66], [5.85, 2.76, 18.66], [3.9, 2.76, 18.66], [5.83, 1.41, 20.09], [5.91, 4.14, 20.02], [3.89, 2.72, 21.42], [5.81, 0.01, 21.43], [3.91, 10.95, 21.38], [5.83, 4.0, 22.76], [5.75, 1.19, 22.96], [3.84, 11.0, 24.32], [5.83, 2.93, 24.21], [3.89, 2.58, 24.37], [5.93, 4.17, 25.48], [5.86, 9.96, 6.56], [3.9, 5.59, 7.65], [5.85, 8.55, 7.59], [3.9, 8.12, 7.47], [5.85, 6.72, 8.88], [5.85, 9.48, 9.14], [3.9, 8.31, 10.42], [5.85, 5.58, 10.37], [3.9, 5.5, 10.38], [5.85, 9.66, 11.76], [5.85, 6.9, 11.76], [3.9, 5.52, 13.14], [5.85, 8.28, 13.14], [3.9, 8.28, 13.14], [5.85, 6.9, 14.52], [5.85, 9.66, 14.52], [3.9, 8.28, 15.9], [5.85, 5.52, 15.9], [3.9, 5.52, 15.9], [5.85, 9.66, 17.28], [5.85, 6.9, 17.28], [3.9, 5.52, 18.66], [5.85, 8.28, 18.66], [3.9, 8.28, 18.66], [5.86, 6.9, 20.08], [5.87, 9.68, 19.96], [3.9, 8.29, 21.4], [5.83, 5.54, 21.4], [3.9, 5.39, 21.32], [5.95, 9.47, 22.58], [5.66, 6.74, 22.86], [3.93, 5.55, 24.36], [5.9, 8.32, 24.09], [3.93, 8.47, 24.25], [6.05, 9.78, 25.23], [2.47, 6.93, 45.31], [5.9, 6.91, 45.32], [0.31, 8.37, 45.08], [4.2, 8.03, 45.01], [5.72, 9.58, 44.78], [2.66, 9.58, 44.79], [6.16, 5.47, 43.34], [2.22, 5.46, 43.34], [6.05, 10.76, 43.17], [2.33, 10.76, 43.17], [0.29, 7.02, 43.31], [4.19, 4.26, 43.18], [4.19, 0.59, 43.16], [0.29, 10.09, 43.36], [4.2, 7.32, 43.2], [0.29, 3.94, 43.3], [5.82, 9.53, 41.65], [6.54, 1.33, 41.93], [1.84, 1.34, 41.93], [2.56, 9.53, 41.65], [4.19, 2.67, 41.6], [0.29, 8.1, 41.31], [4.19, 8.1, 41.3], [0.29, 2.79, 41.57], [2.56, 6.85, 41.07], [1.88, 4.06, 41.05], [6.5, 4.06, 41.05], [5.82, 6.85, 41.06], [2.24, 10.97, 39.53], [6.14, 10.96, 39.53], [2.24, 5.45, 39.53], [6.14, 5.44, 39.53], [4.19, 1.28, 39.53], [0.29, 9.61, 39.53], [0.29, 6.31, 39.53], [4.19, 4.58, 39.53], [0.29, 1.8, 39.53], [4.19, 9.1, 39.53], [1.9, 4.06, 37.97], [2.59, 6.83, 37.97], [5.8, 6.83, 37.97], [6.48, 4.06, 37.97], [0.29, 8.2, 37.65], [4.19, 2.69, 37.65], [0.29, 2.69, 37.65], [4.19, 8.2, 37.65], [6.49, 1.31, 37.33], [5.8, 9.58, 37.33], [2.59, 9.58, 37.33], [1.9, 1.32, 37.33], [6.14, 5.45, 35.77], [2.24, 5.44, 35.77], [6.14, 10.96, 35.77], [2.24, 10.96, 35.77], [0.29, 6.8, 35.77], [4.19, 4.09, 35.77], [4.19, 0.79, 35.77], [0.29, 10.1, 35.78], [4.19, 7.31, 35.77], [0.29, 3.58, 35.77], [5.8, 9.58, 34.22], [6.49, 1.31, 34.22], [1.9, 1.31, 34.22], [2.58, 9.58, 34.21], [4.19, 2.69, 33.89], [0.29, 8.2, 33.89], [4.19, 8.2, 33.89], [0.29, 2.69, 33.89], [2.58, 6.83, 33.57], [1.9, 4.06, 33.57], [6.49, 4.06, 33.57], [5.8, 6.83, 33.57], [2.24, 10.97, 32.01], [6.14, 10.96, 32.01], [2.24, 5.45, 32.01], [6.14, 5.44, 32.01], [4.19, 1.28, 32.01], [0.29, 9.61, 32.01], [0.29, 6.31, 32.01], [4.19, 4.58, 32.02], [0.29, 1.8, 32.01], [4.19, 9.1, 32.01], [1.87, 4.13, 30.42], [2.61, 6.98, 30.65], [5.78, 6.85, 30.44], [6.49, 4.09, 30.44], [0.3, 7.96, 30.24], [4.17, 2.75, 30.06], [0.3, 2.76, 30.06], [4.21, 8.13, 30.12], [6.56, 1.32, 29.81], [5.91, 9.66, 30.1], [2.55, 9.58, 29.75], [1.94, 1.4, 29.73], [6.18, 5.16, 28.07], [2.12, 5.21, 27.92], [6.07, 10.86, 28.54], [2.37, 10.96, 28.38], [0.26, 6.77, 28.21], [4.15, 4.18, 28.29], [4.28, 0.81, 28.46], [0.31, 10.56, 27.93], [3.8, 7.15, 28.21], [0.22, 3.72, 28.21], [5.75, 8.95, 27.75], [3.3, 10.04, 26.82], [7.81, 8.52, 26.61], [4.19, 8.26, 26.6], [2.28, 7.21, 25.8], [5.71, 7.07, 25.7]], "largest_force_eV_per_A": 0.054}, "notes_on_the_results": {"warnings": ["SrTiO₃'s bare levels, and so the dipole, are those of its partly filled plane, and may be far from a real surface's. So may the line-up, where the crystals hardly bond.", "In the slab of La₂Zr₂O₇, the elements' potentials have shifted from the bulk's by amounts that differ by 0.32 eV, and their mean places its edges.", "La₂Zr₂O₇'s bare levels, and so the dipole, are those of its partly filled plane, and may be far from a real surface's. So may the line-up, where the crystals hardly bond.", "The joined cell has rearranged, moving an atom of O in La₂Zr₂O₇ by 1.2 Å, and another search could end elsewhere."]}, "run_times": ["structure search with the learned potential PET-MAD and D3 (250 atoms): 580 s on 16 vCPUs (AMD EPYC).", "r²SCAN+rVV10 potentials and edges of a bulk crystal in our DFT code, 2 runs (5 to 22 atoms): 4 to 9 s each on 16 vCPUs (AMD EPYC).", "HSE06 band edges of a bulk crystal in our DFT code (5 atoms): 5 s on 16 vCPUs (Intel Xeon).", "HSE06 band edges of a bulk crystal in our DFT code (22 atoms): 13 s on 60 vCPUs (AMD EPYC).", "r²SCAN+rVV10 relaxation of a slab in our DFT code, 3 runs (110 to 250 atoms): 105 to 937 s each on 16 vCPUs (AMD EPYC).", "r²SCAN+rVV10 single point of a slab in our DFT code, 3 runs (110 to 250 atoms): 89 to 754 s each on 16 vCPUs (AMD EPYC, Intel Xeon)."]}